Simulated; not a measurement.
{"formula": "Mg3Ni2", "space_group": "R-3", "property": "Bader charges", "method": {"name": "r²SCAN, with Bader's analysis of the density", "program": "our DFT code", "known_error": "In our tests on over 100 crystals, our DFT code's and VASP's mean charges of an element differed by 0.01 e in the median, and by about 0.3 e at most, in perchlorates, where our DFT code's match a calculation with all the electrons."}, "notes": ["Sites are numbered by element in the order of the structure's list, and are given only where an element's atoms differ by 0.05 e or more.", "A Bader charge is not an oxidation state: in a salt it's usually smaller, and in an alloy it also counts how the atoms share the space.", "Our own script averages the atoms' charges, and gives any maximum of the density on a bond between two like atoms of a non-metal or metalloid to those atoms.", "Electrons between the atoms, as in an electride, count as an atom's unless the density has a maximum there."], "structure": {"cell": {"a": 7.669, "c": 14.196}, "sites": [["Mg", "3a", 0, 0, 0], ["Mg", "6c", 0, 0, 0.2144], ["Mg", "18f", -0.0033, 0.243, 0.5921], ["Ni", "18f", 0.0343, 0.6106, 0.5666]], "relaxed_in": "r²SCAN", "starting_structure": "a guess, made by putting other elements into a known structure and scaling its cell"}, "values": {"mean_charges_e": {"Mg": 1.47, "Ni": -2.21}, "charges_of_unlike_sites_e": {"Mg1": 1.51, "Mg2": 1.52, "Mg3": 1.45}, "mean_basin_volumes_Å3": {"Mg": 6.9, "Ni": 29.8}}, "ground_state": {"method": "r²SCAN", "program": "our DFT code", "energy_above_hull_meV_per_atom": 114, "magnetic_order": "none"}, "run_times": {"this_property": ["Our DFT code, r²SCAN single point with Bader charges (15 atoms, 400 k-points): 11 s on 16 vCPUs (AMD EPYC)."]}}